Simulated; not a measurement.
{"material": "F-43m AlAs(100) on I4/mmm Rb₂HgO₂(001)", "family": "junctions of semiconductors and insulators", "design": {"substrate": "Rb2HgO2", "film": "AlAs", "fit": 1}, "method": "One abrupt interface between two stoichiometric slabs in vacuum, at 0 K, with the film strained to the substrate. Indices are on the axes of each space group's standard setting. Each crystal was relaxed beforehand in r²SCAN+rVV10 in VASP. The learned potential PET-MAD ranked its faces and endings, and with D3 chose the arrangement, and but for magnetic metals and some other magnets set the film's thinning and inner displacements and each slab's far face, which DFT holds as they are. r²SCAN+rVV10 in our DFT code (PAW, 480 eV, dipole correction) relaxed up to 6 Å on each side of the interface, and the same atoms of each slab alone, for up to three pairs of endings. The values are those of the pair with the highest work of separation less the cost of its two cuts, which is the potential's less what the bare slabs gain in DFT. Band edges are those of the unstrained bulk crystals in HSE06, plus any spin–orbit shift from r²SCAN in VASP, lined up by the atoms' potentials in each slab's middle, and followed to the interface along any field there.", "check_against_measurements": {"summary": "The valence offsets were compared with published measurements on 103 pairs, whatever face was measured, and the conduction offsets on 40, many of them derived from measured gaps. They were 0.91 and 0.93 eV off (root mean square). Half of the valence offsets were within 0.38 eV, but 19 missed by over 1 eV, and the worst by 3.9 eV. Sorted afterwards, those with a face that is said to be made neutral by a partly filled plane, or with a warning of a field, did no better than predicting no change, and those with a gap of over 6 eV were about 1.2 eV off. The work and the dipole are unchecked. About a fifth of the library was added after this comparison: most of its magnets, ordered alloys and semimetals, every crystal of over 24 atoms, and those with Pr, Nd or a noble gas.", "properties": {"valence offset": {"bar": "missed, with a mean error in a change of 0.92 eV, against a bar of 0.35 and 1.76 for predicting no change", "least_change_taken_as_resolved": "0.95 eV"}, "conduction offset": {"bar": "missed, with a mean error in a change of 0.70 eV, against a bar of 0.35 and 1.42 for predicting no change", "least_change_taken_as_resolved": "0.95 eV"}}}, "known_limit": "Our DFT code often warns that a k-mesh, which is shifted off Γ, lacks the crystal's symmetry. For 107 bulk crystals with that warning, the HSE06 gaps were within 0.1 eV of VASP's. Its effect on the slabs is untested.", "warnings": ["Nothing tests how far the two crystals would react in time, or whether this interface could be grown. Other faces, endings or oxygen contents can give very different values."], "caution": "Some of these results are doubtful; see the notes after them.", "substrate": {"formula": "Rb2HgO2", "space_group": "I4/mmm", "lattice_lengths_A": [4.087, 4.087, 14.263], "face": "(001)", "cells_in_the_ending": 1, "outer_planes_before_relaxing": "Rb, O at 0.4 Å, Hg at 2.4 Å", "on_the_relaxed_bare_face": "each element's outermost atom lies at a depth of 0.0 Å for Rb, 0.4 Å for O and 2.4 Å for Hg", "hse06_gap_eV": 3.39, "r2scan_rvv10_gap_without_spin_orbit_coupling_eV": 2.46, "spin_orbit_coupling_included": true, "bare_ionisation_energy_eV": 3.67, "bare_electron_affinity_eV": 0.28}, "film": {"formula": "AlAs", "space_group": "F-43m", "lattice_lengths_A": [5.667, 5.667, 5.667], "face": "(100)", "cells_in_the_ending": 2, "outer_planes_before_relaxing": "Al, As₂ at 1.4 Å, Al₂ at 2.8 Å", "on_the_relaxed_bare_face": "each element's outermost atom lies at a depth of 0.0 Å for As and 0.2 Å for Al", "note": "The lattice lengths are the unstrained crystal's, and the bare levels the strained film's.", "hse06_gap_eV": 1.98, "r2scan_rvv10_gap_without_spin_orbit_coupling_eV": 1.76, "spin_orbit_coupling_included": true, "bare_ionisation_energy_eV": 5.92, "bare_electron_affinity_eV": 3.94}, "fit": "2 cells of AlAs(100) on 2 of Rb₂HgO₂(001), with [001] along [1-10], in 33.4 Å² and 58 atoms; the film is strained by +2.0% and +2.0% in the plane and −2.0% along its normal", "values": {"valence_offset_eV": 2.94, "conduction_offset_eV": 1.52, "work_of_separation_J_per_m2": 0.97, "shortest_distance_across_A": 1.81, "interface_dipole_eV": 5.19, "alignment": "staggered (type II), with the lower conduction edge in Rb₂HgO₂ and the higher valence edge in AlAs"}, "standard_errors": {}, "definitions": {"valence_offset_eV": "The film's valence edge less the substrate's.", "conduction_offset_eV": "The film's conduction edge less the substrate's.", "work_of_separation_J_per_m2": "The energy to part the interface into two relaxed slabs, with the film still strained.", "shortest_distance_across_A": "The shortest distance between an atom of the substrate and one of the film.", "interface_dipole_eV": "How far joining raises the film's levels against the substrate's, from where a common vacuum level puts them."}, "search": ["the learned potential PET-MAD, with D3's dispersion, relaxed 32 placings of 2 pairs of endings, and has a work of separation of 1.10 J/m² for this one", "Rb₂HgO₂ ends, before relaxing and in one cell of its face, in Rb, O at 0.4 Å, Hg at 2.4 Å", "AlAs(100) is made neutral by a partly filled outer plane, and ends, before relaxing and in 2 cells of its face, in Al, As₂ at 1.4 Å, Al₂ at 2.8 Å"], "other_endings": ["in the same DFT with AlAs ending in As, Al₂ at 1.4 Å, As₂ at 2.8 Å, which ranks 0.98 J/m² behind: valence offset −0.75 eV, conduction offset −2.17 eV, dipole +2.26 eV and work of separation 0.30 J/m², with a bare ionisation energy of 6.68 eV for AlAs and As–O nearest across (its joined cell's furthest atom, of Al, moved 0.62 Å; less sure, for next to no gap in the joined cell and states deep in a bare slab's gap)"], "bonding": "shortest distance across 1.81 Å (Al–O, the film's atom first); contacts within 1.17 times their covalent radii and 0.7 Å of both atoms' shortest: Al–O 3.0 per nm² at 1.81 Å, As–Rb 12.0 per nm² at 3.39–3.40 Å", "structure": {"cell_A": [[4.087, 4.087, 0.0], [-4.087, 4.087, 0.0], [0.0, 0.0, 51.84]], "symbols": "Rb O Hg O Rb Rb O Hg O Rb Rb O Hg O Rb Rb O Hg O Rb Rb O Hg O Rb Rb O Hg O Rb Al As As Al Al As As Al Al As As Al Al As As Al Al As As Al Al As As Al Al As As Al", "substrate_atoms": 30, "positions_from_the_learned_potential_A": [[2.05, 2.05, 6.61], [0.01, 0.01, 7.11], [0.0, 0.01, 9.08], [4.09, 4.09, 11.05], [2.04, 2.04, 11.45], [0.0, 0.0, 13.81], [-2.04, 6.13, 14.21], [2.04, 2.04, 16.2], [2.04, 2.04, 18.18], [0.0, 0.0, 18.58], [2.04, 2.04, 20.94], [-4.08, 4.1, 21.17], [4.06, 4.09, 23.15], [4.01, 4.08, 25.09], [1.99, 2.02, 25.73], [-2.04, 2.05, 6.61], [0.01, 4.1, 7.11], [0.0, 4.09, 9.08], [-0.0, 4.09, 11.05], [2.04, 6.13, 11.45], [0.0, 4.09, 13.81], [-2.04, 2.04, 14.21], [2.04, 6.13, 16.2], [2.04, 6.13, 18.18], [0.0, 4.09, 18.58], [2.04, 6.13, 20.94], [0.01, 4.09, 21.83], [-0.01, 4.09, 23.77], [-0.03, 4.09, 25.81], [2.0, 6.15, 25.72], [2.01, 6.15, 45.0], [-0.28, 6.14, 45.23], [0.21, 2.06, 45.23], [4.05, 4.1, 43.79], [-0.03, 4.1, 43.79], [2.01, 4.11, 42.37], [-2.08, 4.08, 42.37], [2.01, 6.14, 40.98], [2.01, 2.05, 40.98], [-0.03, 6.14, 39.59], [-0.03, 2.05, 39.59], [4.05, 4.09, 38.21], [-0.03, 4.09, 38.21], [2.01, 4.09, 36.82], [-2.08, 4.09, 36.82], [2.01, 6.14, 35.43], [2.01, 2.05, 35.43], [-0.03, 6.14, 34.04], [-0.03, 2.05, 34.04], [4.05, 4.09, 32.65], [-0.03, 4.09, 32.64], [2.02, 4.09, 31.28], [-2.08, 4.09, 31.28], [2.01, 6.13, 29.87], [2.01, 2.05, 29.87], [-0.03, 6.31, 28.47], [-0.03, 1.88, 28.47], [-0.02, 4.09, 27.59]], "relaxed_positions_A": [[2.05, 2.05, 6.61], [0.01, 0.01, 7.11], [0.0, 0.01, 9.08], [4.09, 4.09, 11.05], [2.04, 2.04, 11.45], [0.0, 0.0, 13.81], [-2.04, 6.13, 14.21], [2.04, 2.04, 16.2], [2.04, 2.04, 18.18], [0.0, 0.0, 18.58], [2.04, 2.04, 20.94], [-4.08, 4.09, 21.13], [4.06, 4.09, 23.1], [4.03, 4.08, 25.02], [2.0, 2.02, 25.74], [-2.04, 2.05, 6.61], [0.01, 4.1, 7.11], [0.0, 4.09, 9.08], [0.0, 4.09, 11.05], [2.04, 6.13, 11.45], [0.0, 4.09, 13.81], [-2.04, 2.04, 14.21], [2.04, 6.13, 16.2], [2.04, 6.13, 18.18], [0.0, 4.09, 18.58], [2.04, 6.13, 20.94], [0.0, 4.09, 21.79], [-0.01, 4.09, 23.75], [-0.02, 4.09, 25.79], [2.01, 6.14, 25.74], [2.01, 6.15, 45.01], [-0.28, 6.14, 45.23], [0.21, 2.05, 45.23], [4.05, 4.1, 43.8], [-0.03, 4.1, 43.79], [2.01, 4.11, 42.37], [-2.08, 4.07, 42.38], [2.01, 6.13, 40.99], [2.01, 2.05, 40.99], [-0.03, 6.13, 39.6], [-0.03, 2.05, 39.6], [4.05, 4.09, 38.21], [-0.03, 4.09, 38.21], [2.01, 4.09, 36.82], [-2.08, 4.09, 36.82], [2.01, 6.13, 35.44], [2.01, 2.05, 35.44], [-0.03, 6.13, 34.05], [-0.03, 2.05, 34.05], [4.05, 4.09, 32.66], [-0.03, 4.09, 32.65], [2.02, 4.09, 31.27], [-2.08, 4.09, 31.27], [2.01, 6.13, 29.88], [2.01, 2.05, 29.88], [-0.03, 6.31, 28.45], [-0.03, 1.87, 28.45], [-0.02, 4.09, 27.6]], "largest_force_eV_per_A": 0.024}, "notes_on_the_results": {"warnings": ["The slab of Rb₂HgO₂ carries a field, by which its levels are put 0.33 eV lower at the interface than in its middle. The values are less sure for that.", "AlAs's bare levels, and so the dipole, are those of its partly filled plane, and may be far from a real surface's. So may the line-up, where the crystals hardly bond.", "Alone, the slab of AlAs has rearranged, moving an atom of Al by 1.4 Å. Its bare levels are that slab's, and the work is measured against it."]}, "run_times": ["structure search with the learned potential PET-MAD and D3 (58 atoms): 109 s on 16 vCPUs (AMD EPYC).", "r²SCAN+rVV10 potentials and edges of a bulk crystal in our DFT code, 2 runs (2 to 5 atoms): 4 to 5 s each on 16 vCPUs (AMD EPYC).", "HSE06 band edges of a bulk crystal in our DFT code, 2 runs (2 to 5 atoms): 6 to 8 s each on 16 vCPUs (AMD EPYC).", "r²SCAN+rVV10 relaxation of a slab in our DFT code (58 atoms): 590 s on 16 vCPUs (AMD EPYC).", "r²SCAN+rVV10 single point of a slab in our DFT code (58 atoms): 160 s on 16 vCPUs (AMD EPYC).", "r²SCAN+rVV10 relaxation of a slab in our DFT code, 4 runs (28 to 58 atoms): 26 to 290 s each on 16 vCPUs (AMD EPYC).", "r²SCAN+rVV10 single point of a slab in our DFT code, 4 runs (28 to 58 atoms): 18 to 216 s each on 16 vCPUs (AMD EPYC, Intel Xeon)."]}